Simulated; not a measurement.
{"title": "Electromigration through the bulk of ZrAl: activation energies and diffusion coefficients", "crystal": {"formula": "ZrAl", "structure": "CrB type", "space group": "Cmcm (63)", "r²SCAN conventional cell's edges in Å, and its angles": [3.369, 10.904, 4.275, 90.0, 90.0, 90.0]}, "method": "Plane-wave PAW DFT in our DFT code, in a periodic cell of 96 sites, at the perfect crystal's lattice at 0 K, with no spin–orbit coupling or zero-point energy. The learned potential PET-MAD proposed the starting structures, and gives none of the values. Structures and vibrations are r²SCAN's, without spin, with 0.25 eV of Gaussian smearing and k-points about 0.24 Å⁻¹ apart. Energies are single points on an interpolated mesh that is three times as fine, extrapolated from 0.15 eV of smearing to none, each with a search for lower electronic and magnetic states at 0.37 Å⁻¹. PBEsol and RPBE take those structures, scaled to their own volumes of the crystal. The smooth cutoff's middle is 360 eV in r²SCAN and 360 eV in the others. Each energy is corrected to zero pressure, by r²SCAN's stress and bulk modulus. Saddles are from climbing-image elastic bands, and each carrier counts only the lowest routes that were found.", "lab_check": "This method missed its lab check. The main method differed from the measured values of 12 energies of vacancies' formation and migration by 12% on average; 5 elements' activation energies of self-diffusion by 3% on average; 5 elements' diffusion coefficients at high temperatures by a factor of 6.9 on average (all too low); 7 tracers' activation energies in compounds by 27% on average (5 too high); and 4 tracers' diffusion coefficients in compounds by a factor of 110 on average (all too low). Those are in Al, Co, Cu, Mo, MoSi2, Ni2Si, Ni3Al, NiAl, TiAl and W, and we found no firm value for Ru, Rh or Ir. Only the compounds' tracers were outside our limits. Compounds were taken as exactly stoichiometric, though a slight excess of one element can move their energies by more than these misses.", "our_tests": "In r²SCAN, in five or six crystals of high symmetry, cells of over twice the size moved 24 single defects' formation energies by 2% on average (0.13 eV at most), and 10 vacancies' barriers by 2% (0.08 eV). One of those cells' 9 searches for an interstitial missed its lowest form, by 0.2 eV. Denser k-points moved such energies by under 1% on average, and prefactors by up to threefold. A second search, on another potential, repeated 20 of 20 defects' barriers, and VASP's single points differed on 13 by under 1% on average (0.04 eV at most). A search can still miss a lower form or route. ", "about": "A current moves atoms by biasing their diffusion, and this gives that diffusion through the bulk, from the listed carriers alone. Their walks' count of parallel paths can be threefold off. A narrow line's surfaces and boundaries are usually faster. An activation energy is the slope of an Arrhenius plot at 300 °C, and includes the carrier's formation. An element's D is its drift speed under a unit force on its atoms, times kT. It counts only net transport. Cycles that swap like atoms add nothing to it, so a tracer can diffuse many times faster, with a lower activation energy. The faster element's drift first changes the composition, while a void needs whole formula units to leave, whose D is that with the composition kept. The divacancy has one vacancy of each element, and an antisite's vacancy is on the sites that the antisite has joined. Defects are dilute and in equilibrium, which a real film may be far from at 400 °C or less. All methods take their entropies from r²SCAN's classical harmonic vibrations, with any under 1.0 THz raised to that, and with an even thermal expansion to first order. Electrons' and spins' entropies are left out. A compound's formation energies are effective ones: the slope of the Arrhenius plot of a defect's number at 300 °C, at a fixed composition, which is about zero for the defect that holds an excess. An excess of either element is held in solution, though a real crystal may shed it as another phase. The temperatures stand for a working chip, an accelerated test and the hottest step in making its wiring, at zero pressure. The current's force isn't calculated here.", "carriers that rest as other defects, in r²SCAN": {"Zr vacancy": "Al vacancy and Al on Zr's site", "Al antisite with a vacancy": "Al vacancy and 2 × Al on Zr's site", "Zr interstitial": "Zr on Al's site and Al interstitial"}, "by composition": {"stoichiometric": {"along a": {"each carrier's activation energy at its limiting saddle, eV": {"Al vacancy": {"r²SCAN": 4.36, "PBEsol": 4.11, "RPBE": 3.92}, "Zr vacancy": {"r²SCAN": 4.65, "PBEsol": 4.42, "RPBE": 4.19}, "Al antisite with a vacancy": {"r²SCAN": 5.82, "PBEsol": 5.41, "RPBE": 5.22}, "Zr antisite with a vacancy": {"r²SCAN": 5.04, "PBEsol": 4.61, "RPBE": 4.48}, "divacancy": {"r²SCAN": 5.5, "PBEsol": 5.3, "RPBE": 4.95}, "Al interstitial": {"r²SCAN": 3.2, "PBEsol": 2.9, "RPBE": 2.94}, "Zr interstitial": {"r²SCAN": 4.84, "PBEsol": 4.38, "RPBE": 4.5}}, "Al": {"set mainly, in r²SCAN at 300 °C, by the": "Al interstitial", "activation energy, eV": {"r²SCAN": 3.2, "PBEsol": 2.9, "RPBE": 2.94, "spread": "0.30 eV, or 10% of their mean size"}, "r²SCAN prefactor, cm²/s": 0.1, "r²SCAN activation volume, in atoms' volumes": 0.06, "log10 of D, in cm²/s": {"100 °C": {"r²SCAN": -44.2, "PBEsol": -40.1, "RPBE": -40.7, "spread": 4.1}, "300 °C": {"r²SCAN": -29.1, "PBEsol": -26.4, "RPBE": -26.8, "spread": 2.7}, "400 °C": {"r²SCAN": -24.9, "PBEsol": -22.6, "RPBE": -23.0, "spread": 2.3}}}, "Zr": {"set mainly, in r²SCAN at 300 °C, by the": "Zr vacancy", "activation energy, eV": {"r²SCAN": 4.66, "PBEsol": 4.39, "RPBE": 4.19, "spread": "0.47 eV, or 11% of their mean size"}, "r²SCAN prefactor, cm²/s": 0.2, "r²SCAN activation volume, in atoms' volumes": 0.97, "log10 of D, in cm²/s": {"100 °C": {"r²SCAN": -63.7, "PBEsol": -59.8, "RPBE": -57.4, "spread": 6.3}, "300 °C": {"r²SCAN": -41.8, "PBEsol": -39.1, "RPBE": -37.7, "spread": 4.1}, "400 °C": {"r²SCAN": -35.7, "PBEsol": -33.3, "RPBE": -32.2, "spread": 3.5}}}, "whole formula units": {"set mainly, in r²SCAN at 300 °C, by the": "Zr vacancy", "activation energy, eV": {"r²SCAN": 4.66, "PBEsol": 4.39, "RPBE": 4.19, "spread": "0.47 eV, or 11% of their mean size"}, "r²SCAN prefactor, cm²/s": 0.3, "r²SCAN activation volume, in atoms' volumes": 0.97, "log10 of D, in cm²/s": {"100 °C": {"r²SCAN": -63.4, "PBEsol": -59.5, "RPBE": -57.1, "spread": 6.3}, "300 °C": {"r²SCAN": -41.5, "PBEsol": -38.8, "RPBE": -37.4, "spread": 4.1}, "400 °C": {"r²SCAN": -35.4, "PBEsol": -33.0, "RPBE": -31.9, "spread": 3.5}}}}, "along b": {"each carrier's activation energy at its limiting saddle, eV": {"Al vacancy": {"r²SCAN": 7.13, "PBEsol": 6.84, "RPBE": 6.48}, "Zr vacancy": {"r²SCAN": 5.3, "PBEsol": 4.81, "RPBE": 4.75}, "Al antisite with a vacancy": {"r²SCAN": 6.15, "PBEsol": 5.61, "RPBE": 5.48}, "Zr antisite with a vacancy": {"r²SCAN": 5.61, "PBEsol": 5.01, "RPBE": 4.99}, "divacancy": {"r²SCAN": 6.62, "PBEsol": 6.44, "RPBE": 6.02}, "Al interstitial": {"r²SCAN": 4.37, "PBEsol": 4.04, "RPBE": 4.03}, "Zr interstitial": {"r²SCAN": 4.91, "PBEsol": 4.42, "RPBE": 4.58}}, "Al": {"set mainly, in r²SCAN at 300 °C, by the": "Al interstitial", "activation energy, eV": {"r²SCAN": 4.37, "PBEsol": 4.04, "RPBE": 4.03, "spread": "0.34 eV, or 8% of their mean size"}, "r²SCAN prefactor, cm²/s": 3.0, "r²SCAN activation volume, in atoms' volumes": 0.23, "log10 of D, in cm²/s": {"100 °C": {"r²SCAN": -58.5, "PBEsol": -54.0, "RPBE": -53.9, "spread": 4.6}, "300 °C": {"r²SCAN": -37.9, "PBEsol": -35.0, "RPBE": -34.9, "spread": 3.0}, "400 °C": {"r²SCAN": -32.2, "PBEsol": -29.7, "RPBE": -29.7, "spread": 2.5}}}, "Zr": {"set mainly, in r²SCAN at 300 °C, by the": "Zr interstitial", "activation energy, eV": {"r²SCAN": 4.9, "PBEsol": 4.41, "RPBE": 4.57, "spread": "0.49 eV, or 11% of their mean size"}, "r²SCAN prefactor, cm²/s": 0.8, "r²SCAN activation volume, in atoms' volumes": 0.13, "log10 of D, in cm²/s": {"100 °C": {"r²SCAN": -66.3, "PBEsol": -59.7, "RPBE": -61.8, "spread": 6.6}, "300 °C": {"r²SCAN": -43.2, "PBEsol": -38.9, "RPBE": -40.3, "spread": 4.3}, "400 °C": {"r²SCAN": -36.8, "PBEsol": -33.2, "RPBE": -34.3, "spread": 3.6}}}, "whole formula units": {"set mainly, in r²SCAN at 300 °C, by the": "Zr interstitial", "activation energy, eV": {"r²SCAN": 4.9, "PBEsol": 4.41, "RPBE": 4.57, "spread": "0.49 eV, or 11% of their mean size"}, "r²SCAN prefactor, cm²/s": 2.0, "r²SCAN activation volume, in atoms' volumes": 0.13, "log10 of D, in cm²/s": {"100 °C": {"r²SCAN": -66.0, "PBEsol": -59.4, "RPBE": -61.5, "spread": 6.6}, "300 °C": {"r²SCAN": -42.9, "PBEsol": -38.6, "RPBE": -40.0, "spread": 4.3}, "400 °C": {"r²SCAN": -36.5, "PBEsol": -32.9, "RPBE": -34.0, "spread": 3.6}}}}, "along c": {"each carrier's activation energy at its limiting saddle, eV": {"Al vacancy": {"r²SCAN": 3.29, "PBEsol": 3.13, "RPBE": 2.94}, "Zr vacancy": {"r²SCAN": 4.65, "PBEsol": 4.42, "RPBE": 4.19}, "Al antisite with a vacancy": {"r²SCAN": 5.7, "PBEsol": 5.3, "RPBE": 5.13}, "Zr antisite with a vacancy": {"r²SCAN": 4.16, "PBEsol": 3.81, "RPBE": 3.7}, "divacancy": {"r²SCAN": 5.56, "PBEsol": 5.36, "RPBE": 5.02}, "Al interstitial": {"r²SCAN": 4.09, "PBEsol": 3.72, "RPBE": 3.76}, "Zr interstitial": {"r²SCAN": 4.53, "PBEsol": 4.11, "RPBE": 4.23}}, "Al": {"set mainly, in r²SCAN at 300 °C, by the": "Al vacancy", "activation energy, eV": {"r²SCAN": 3.29, "PBEsol": 3.13, "RPBE": 2.94, "spread": "0.34 eV, or 11% of their mean size"}, "r²SCAN prefactor, cm²/s": 0.1, "r²SCAN activation volume, in atoms' volumes": 0.62, "log10 of D, in cm²/s": {"100 °C": {"r²SCAN": -45.4, "PBEsol": -43.3, "RPBE": -40.8, "spread": 4.6}, "300 °C": {"r²SCAN": -29.9, "PBEsol": -28.6, "RPBE": -26.9, "spread": 3.0}, "400 °C": {"r²SCAN": -25.6, "PBEsol": -24.5, "RPBE": -23.1, "spread": 2.5}}}, "Zr": {"set mainly, in r²SCAN at 300 °C, by the": "Zr antisite with a vacancy", "activation energy, eV": {"r²SCAN": 4.16, "PBEsol": 3.81, "RPBE": 3.7, "spread": "0.46 eV, or 12% of their mean size"}, "r²SCAN prefactor, cm²/s": 0.04, "r²SCAN activation volume, in atoms' volumes": 0.56, "log10 of D, in cm²/s": {"100 °C": {"r²SCAN": -57.5, "PBEsol": -52.8, "RPBE": -51.3, "spread": 6.2}, "300 °C": {"r²SCAN": -37.9, "PBEsol": -34.8, "RPBE": -33.9, "spread": 4.0}, "400 °C": {"r²SCAN": -32.5, "PBEsol": -29.9, "RPBE": -29.0, "spread": 3.5}}}, "whole formula units": {"set mainly, in r²SCAN at 300 °C, by the": "Zr antisite with a vacancy", "activation energy, eV": {"r²SCAN": 4.16, "PBEsol": 3.81, "RPBE": 3.7, "spread": "0.46 eV, or 12% of their mean size"}, "r²SCAN prefactor, cm²/s": 0.09, "r²SCAN activation volume, in atoms' volumes": 0.56, "log10 of D, in cm²/s": {"100 °C": {"r²SCAN": -57.2, "PBEsol": -52.5, "RPBE": -51.0, "spread": 6.2}, "300 °C": {"r²SCAN": -37.6, "PBEsol": -34.5, "RPBE": -33.6, "spread": 4.0}, "400 °C": {"r²SCAN": -32.2, "PBEsol": -29.6, "RPBE": -28.7, "spread": 3.5}}}}}, "0.2 at.% more Al": {"along a": {"each carrier's activation energy at its limiting saddle, eV": {"Al vacancy": {"r²SCAN": 5.05, "PBEsol": 4.69, "RPBE": 4.52}, "Zr vacancy": {"r²SCAN": 3.97, "PBEsol": 3.84, "RPBE": 3.58}, "Al antisite with a vacancy": {"r²SCAN": 3.76, "PBEsol": 3.68, "RPBE": 3.41}, "Zr antisite with a vacancy": {"r²SCAN": 7.09, "PBEsol": 6.34, "RPBE": 6.3}, "divacancy": {"r²SCAN": 5.5, "PBEsol": 5.3, "RPBE": 4.95}, "Al interstitial": {"r²SCAN": 2.52, "PBEsol": 2.32, "RPBE": 2.34}, "Zr interstitial": {"r²SCAN": 5.52, "PBEsol": 4.96, "RPBE": 5.11}}, "Al": {"set mainly, in r²SCAN at 300 °C, by the": "Al interstitial", "activation energy, eV": {"r²SCAN": 2.52, "PBEsol": 2.32, "RPBE": 2.34, "spread": "0.20 eV, or 8% of their mean size"}, "r²SCAN prefactor, cm²/s": 0.004, "r²SCAN activation volume, in atoms' volumes": 0.04, "log10 of D, in cm²/s": {"100 °C": {"r²SCAN": -36.4, "PBEsol": -33.7, "RPBE": -34.0, "spread": 2.7}, "300 °C": {"r²SCAN": -24.5, "PBEsol": -22.8, "RPBE": -23.0, "spread": 1.7}, "400 °C": {"r²SCAN": -21.2, "PBEsol": -19.7, "RPBE": -19.9, "spread": 1.5}}}, "Zr": {"set mainly, in r²SCAN at 300 °C, by the": "Al antisite with a vacancy", "shares in that control, as d ln D / d ln(the carrier's rate)": {"Zr vacancy": 0.46, "Al antisite with a vacancy": 0.54}, "activation energy, eV": {"r²SCAN": 3.87, "PBEsol": 3.78, "RPBE": 3.52, "spread": "0.35 eV, or 9% of their mean size"}, "r²SCAN prefactor, cm²/s": 0.001, "r²SCAN activation volume, in atoms' volumes": 0.98, "log10 of D, in cm²/s": {"100 °C": {"r²SCAN": -55.0, "PBEsol": -53.6, "RPBE": -50.1, "spread": 4.9}, "300 °C": {"r²SCAN": -36.9, "PBEsol": -35.9, "RPBE": -33.6, "spread": 3.3}, "400 °C": {"r²SCAN": -31.8, "PBEsol": -30.9, "RPBE": -29.0, "spread": 2.8}}}, "whole formula units": {"set mainly, in r²SCAN at 300 °C, by the": "Al antisite with a vacancy", "shares in that control, as d ln D / d ln(the carrier's rate)": {"Zr vacancy": 0.46, "Al antisite with a vacancy": 0.54}, "activation energy, eV": {"r²SCAN": 3.87, "PBEsol": 3.78, "RPBE": 3.52, "spread": "0.35 eV, or 9% of their mean size"}, "r²SCAN prefactor, cm²/s": 0.003, "r²SCAN activation volume, in atoms' volumes": 0.98, "log10 of D, in cm²/s": {"100 °C": {"r²SCAN": -54.7, "PBEsol": -53.3, "RPBE": -49.8, "spread": 4.9}, "300 °C": {"r²SCAN": -36.6, "PBEsol": -35.6, "RPBE": -33.3, "spread": 3.3}, "400 °C": {"r²SCAN": -31.5, "PBEsol": -30.6, "RPBE": -28.7, "spread": 2.8}}}}, "along b": {"each carrier's activation energy at its limiting saddle, eV": {"Al vacancy": {"r²SCAN": 7.81, "PBEsol": 7.42, "RPBE": 7.08}, "Zr vacancy": {"r²SCAN": 4.61, "PBEsol": 4.24, "RPBE": 4.14}, "Al antisite with a vacancy": {"r²SCAN": 4.1, "PBEsol": 3.88, "RPBE": 3.67}, "Zr antisite with a vacancy": {"r²SCAN": 7.66, "PBEsol": 6.74, "RPBE": 6.8}, "divacancy": {"r²SCAN": 6.62, "PBEsol": 6.44, "RPBE": 6.02}, "Al interstitial": {"r²SCAN": 3.69, "PBEsol": 3.46, "RPBE": 3.43}, "Zr interstitial": {"r²SCAN": 5.59, "PBEsol": 5.0, "RPBE": 5.18}}, "Al": {"set mainly, in r²SCAN at 300 °C, by the": "Al interstitial", "activation energy, eV": {"r²SCAN": 3.69, "PBEsol": 3.46, "RPBE": 3.42, "spread": "0.26 eV, or 7% of their mean size"}, "r²SCAN prefactor, cm²/s": 0.1, "r²SCAN activation volume, in atoms' volumes": 0.21, "log10 of D, in cm²/s": {"100 °C": {"r²SCAN": -50.7, "PBEsol": -47.7, "RPBE": -47.2, "spread": 3.5}, "300 °C": {"r²SCAN": -33.4, "PBEsol": -31.4, "RPBE": -31.1, "spread": 2.3}, "400 °C": {"r²SCAN": -28.6, "PBEsol": -26.9, "RPBE": -26.6, "spread": 2.0}}}, "Zr": {"set mainly, in r²SCAN at 300 °C, by the": "Al antisite with a vacancy", "activation energy, eV": {"r²SCAN": 4.09, "PBEsol": 3.89, "RPBE": 3.66, "spread": "0.43 eV, or 11% of their mean size"}, "r²SCAN prefactor, cm²/s": 0.0003, "r²SCAN activation volume, in atoms' volumes": 0.82, "log10 of D, in cm²/s": {"100 °C": {"r²SCAN": -58.8, "PBEsol": -55.7, "RPBE": -53.0, "spread": 5.8}, "300 °C": {"r²SCAN": -39.5, "PBEsol": -37.5, "RPBE": -35.8, "spread": 3.7}, "400 °C": {"r²SCAN": -34.1, "PBEsol": -32.4, "RPBE": -31.0, "spread": 3.1}}}, "whole formula units": {"set mainly, in r²SCAN at 300 °C, by the": "Al antisite with a vacancy", "activation energy, eV": {"r²SCAN": 4.09, "PBEsol": 3.89, "RPBE": 3.66, "spread": "0.43 eV, or 11% of their mean size"}, "r²SCAN prefactor, cm²/s": 0.0007, "r²SCAN activation volume, in atoms' volumes": 0.82, "log10 of D, in cm²/s": {"100 °C": {"r²SCAN": -58.5, "PBEsol": -55.4, "RPBE": -52.7, "spread": 5.8}, "300 °C": {"r²SCAN": -39.2, "PBEsol": -37.2, "RPBE": -35.5, "spread": 3.7}, "400 °C": {"r²SCAN": -33.8, "PBEsol": -32.1, "RPBE": -30.7, "spread": 3.1}}}}, "along c": {"each carrier's activation energy at its limiting saddle, eV": {"Al vacancy": {"r²SCAN": 3.97, "PBEsol": 3.71, "RPBE": 3.55}, "Zr vacancy": {"r²SCAN": 3.97, "PBEsol": 3.84, "RPBE": 3.58}, "Al antisite with a vacancy": {"r²SCAN": 3.65, "PBEsol": 3.56, "RPBE": 3.32}, "Zr antisite with a vacancy": {"r²SCAN": 6.21, "PBEsol": 5.54, "RPBE": 5.51}, "divacancy": {"r²SCAN": 5.56, "PBEsol": 5.36, "RPBE": 5.02}, "Al interstitial": {"r²SCAN": 3.41, "PBEsol": 3.14, "RPBE": 3.15}, "Zr interstitial": {"r²SCAN": 5.22, "PBEsol": 4.69, "RPBE": 4.84}}, "Al": {"set mainly, in r²SCAN at 300 °C, by the": "Al interstitial", "activation energy, eV": {"r²SCAN": 3.41, "PBEsol": 3.15, "RPBE": 3.19, "spread": "0.26 eV, or 8% of their mean size"}, "r²SCAN prefactor, cm²/s": 0.01, "r²SCAN activation volume, in atoms' volumes": 0.18, "log10 of D, in cm²/s": {"100 °C": {"r²SCAN": -47.9, "PBEsol": -44.4, "RPBE": -44.5, "spread": 3.5}, "300 °C": {"r²SCAN": -31.9, "PBEsol": -29.6, "RPBE": -29.6, "spread": 2.3}, "400 °C": {"r²SCAN": -27.4, "PBEsol": -25.5, "RPBE": -25.4, "spread": 2.0}}}, "Zr": {"set mainly, in r²SCAN at 300 °C, by the": "Al antisite with a vacancy", "activation energy, eV": {"r²SCAN": 3.74, "PBEsol": 3.69, "RPBE": 3.45, "spread": "0.29 eV, or 8% of their mean size"}, "r²SCAN prefactor, cm²/s": 0.0003, "r²SCAN activation volume, in atoms' volumes": 0.94, "log10 of D, in cm²/s": {"100 °C": {"r²SCAN": -53.7, "PBEsol": -52.5, "RPBE": -49.2, "spread": 4.5}, "300 °C": {"r²SCAN": -36.4, "PBEsol": -35.5, "RPBE": -33.3, "spread": 3.1}, "400 °C": {"r²SCAN": -31.4, "PBEsol": -30.6, "RPBE": -28.7, "spread": 2.7}}}, "whole formula units": {"set mainly, in r²SCAN at 300 °C, by the": "Al antisite with a vacancy", "activation energy, eV": {"r²SCAN": 3.74, "PBEsol": 3.69, "RPBE": 3.45, "spread": "0.29 eV, or 8% of their mean size"}, "r²SCAN prefactor, cm²/s": 0.0006, "r²SCAN activation volume, in atoms' volumes": 0.94, "log10 of D, in cm²/s": {"100 °C": {"r²SCAN": -53.4, "PBEsol": -52.2, "RPBE": -48.9, "spread": 4.5}, "300 °C": {"r²SCAN": -36.1, "PBEsol": -35.2, "RPBE": -33.0, "spread": 3.1}, "400 °C": {"r²SCAN": -31.1, "PBEsol": -30.3, "RPBE": -28.4, "spread": 2.7}}}}}, "0.2 at.% more Zr": {"along a": {"each carrier's activation energy at its limiting saddle, eV": {"Al vacancy": {"r²SCAN": 3.68, "PBEsol": 3.54, "RPBE": 3.31}, "Zr vacancy": {"r²SCAN": 5.34, "PBEsol": 4.99, "RPBE": 4.79}, "Al antisite with a vacancy": {"r²SCAN": 7.87, "PBEsol": 7.15, "RPBE": 7.03}, "Zr antisite with a vacancy": {"r²SCAN": 2.98, "PBEsol": 2.88, "RPBE": 2.67}, "divacancy": {"r²SCAN": 5.5, "PBEsol": 5.3, "RPBE": 4.95}, "Al interstitial": {"r²SCAN": 3.89, "PBEsol": 3.48, "RPBE": 3.55}, "Zr interstitial": {"r²SCAN": 4.16, "PBEsol": 3.8, "RPBE": 3.9}}, "Al": {"set mainly, in r²SCAN at 300 °C, by the": "Zr antisite with a vacancy", "activation energy, eV": {"r²SCAN": 2.96, "PBEsol": 2.9, "RPBE": 2.63, "spread": "0.33 eV, or 12% of their mean size"}, "r²SCAN prefactor, cm²/s": 0.0002, "r²SCAN activation volume, in atoms' volumes": 0.62, "log10 of D, in cm²/s": {"100 °C": {"r²SCAN": -43.8, "PBEsol": -42.5, "RPBE": -39.6, "spread": 4.2}, "300 °C": {"r²SCAN": -29.8, "PBEsol": -29.1, "RPBE": -27.2, "spread": 2.6}, "400 °C": {"r²SCAN": -25.9, "PBEsol": -25.1, "RPBE": -23.7, "spread": 2.2}}}, "Zr": {"set mainly, in r²SCAN at 300 °C, by the": "Zr antisite with a vacancy", "activation energy, eV": {"r²SCAN": 2.96, "PBEsol": 2.83, "RPBE": 2.63, "spread": "0.33 eV, or 12% of their mean size"}, "r²SCAN prefactor, cm²/s": 5e-05, "r²SCAN activation volume, in atoms' volumes": 0.62, "log10 of D, in cm²/s": {"100 °C": {"r²SCAN": -44.4, "PBEsol": -43.1, "RPBE": -40.2, "spread": 4.2}, "300 °C": {"r²SCAN": -30.4, "PBEsol": -29.7, "RPBE": -27.8, "spread": 2.6}, "400 °C": {"r²SCAN": -26.5, "PBEsol": -26.0, "RPBE": -24.3, "spread": 2.2}}}, "whole formula units": {"set mainly, in r²SCAN at 300 °C, by the": "Al vacancy", "shares in that control, as d ln D / d ln(the carrier's rate)": {"Al vacancy": 0.51, "Al interstitial": 0.49}, "activation energy, eV": {"r²SCAN": 3.78, "PBEsol": 3.45, "RPBE": 3.39, "spread": "0.39 eV, or 11% of their mean size"}, "r²SCAN prefactor, cm²/s": 0.2, "r²SCAN activation volume, in atoms' volumes": 0.4, "log10 of D, in cm²/s": {"100 °C": {"r²SCAN": -51.6, "PBEsol": -47.1, "RPBE": -46.6, "spread": 5.0}, "300 °C": {"r²SCAN": -34.0, "PBEsol": -30.7, "RPBE": -30.8, "spread": 3.3}, "400 °C": {"r²SCAN": -29.0, "PBEsol": -26.3, "RPBE": -26.4, "spread": 2.7}}}}, "along b": {"each carrier's activation energy at its limiting saddle, eV": {"Al vacancy": {"r²SCAN": 6.45, "PBEsol": 6.26, "RPBE": 5.87}, "Zr vacancy": {"r²SCAN": 5.98, "PBEsol": 5.39, "RPBE": 5.35}, "Al antisite with a vacancy": {"r²SCAN": 8.2, "PBEsol": 7.35, "RPBE": 7.29}, "Zr antisite with a vacancy": {"r²SCAN": 3.56, "PBEsol": 3.27, "RPBE": 3.17}, "divacancy": {"r²SCAN": 6.62, "PBEsol": 6.44, "RPBE": 6.02}, "Al interstitial": {"r²SCAN": 5.06, "PBEsol": 4.62, "RPBE": 4.63}, "Zr interstitial": {"r²SCAN": 4.23, "PBEsol": 3.84, "RPBE": 3.97}}, "Al": {"set mainly, in r²SCAN at 300 °C, by the": "Zr antisite with a vacancy", "activation energy, eV": {"r²SCAN": 3.55, "PBEsol": 3.27, "RPBE": 3.17, "spread": "0.38 eV, or 11% of their mean size"}, "r²SCAN prefactor, cm²/s": 0.0003, "r²SCAN activation volume, in atoms' volumes": 0.48, "log10 of D, in cm²/s": {"100 °C": {"r²SCAN": -51.5, "PBEsol": -47.7, "RPBE": -46.3, "spread": 5.2}, "300 °C": {"r²SCAN": -34.7, "PBEsol": -32.3, "RPBE": -31.4, "spread": 3.3}, "400 °C": {"r²SCAN": -30.1, "PBEsol": -28.0, "RPBE": -27.2, "spread": 2.9}}}, "Zr": {"set mainly, in r²SCAN at 300 °C, by the": "Zr antisite with a vacancy", "activation energy, eV": {"r²SCAN": 3.55, "PBEsol": 3.27, "RPBE": 3.17, "spread": "0.38 eV, or 11% of their mean size"}, "r²SCAN prefactor, cm²/s": 8e-05, "r²SCAN activation volume, in atoms' volumes": 0.48, "log10 of D, in cm²/s": {"100 °C": {"r²SCAN": -52.1, "PBEsol": -48.3, "RPBE": -46.9, "spread": 5.2}, "300 °C": {"r²SCAN": -35.3, "PBEsol": -32.9, "RPBE": -32.0, "spread": 3.3}, "400 °C": {"r²SCAN": -30.7, "PBEsol": -28.6, "RPBE": -27.8, "spread": 2.9}}}, "whole formula units": {"set mainly, in r²SCAN at 300 °C, by the": "Zr interstitial", "activation energy, eV": {"r²SCAN": 4.22, "PBEsol": 3.83, "RPBE": 3.96, "spread": "0.38 eV, or 10% of their mean size"}, "r²SCAN prefactor, cm²/s": 0.02, "r²SCAN activation volume, in atoms' volumes": 0.11, "log10 of D, in cm²/s": {"100 °C": {"r²SCAN": -58.6, "PBEsol": -53.4, "RPBE": -55.2, "spread": 5.2}, "300 °C": {"r²SCAN": -38.7, "PBEsol": -35.4, "RPBE": -36.5, "spread": 3.3}, "400 °C": {"r²SCAN": -33.2, "PBEsol": -30.4, "RPBE": -31.3, "spread": 2.8}}}}, "along c": {"each carrier's activation energy at its limiting saddle, eV": {"Al vacancy": {"r²SCAN": 2.6, "PBEsol": 2.56, "RPBE": 2.34}, "Zr vacancy": {"r²SCAN": 5.34, "PBEsol": 4.99, "RPBE": 4.79}, "Al antisite with a vacancy": {"r²SCAN": 7.75, "PBEsol": 7.03, "RPBE": 6.94}, "Zr antisite with a vacancy": {"r²SCAN": 2.11, "PBEsol": 2.07, "RPBE": 1.89}, "divacancy": {"r²SCAN": 5.56, "PBEsol": 5.36, "RPBE": 5.02}, "Al interstitial": {"r²SCAN": 4.78, "PBEsol": 4.3, "RPBE": 4.36}, "Zr interstitial": {"r²SCAN": 3.85, "PBEsol": 3.53, "RPBE": 3.63}}, "Al": {"set mainly, in r²SCAN at 300 °C, by the": "Zr antisite with a vacancy", "activation energy, eV": {"r²SCAN": 2.12, "PBEsol": 2.09, "RPBE": 1.91, "spread": "0.21 eV, or 10% of their mean size"}, "r²SCAN prefactor, cm²/s": 9e-06, "r²SCAN activation volume, in atoms' volumes": 0.51, "log10 of D, in cm²/s": {"100 °C": {"r²SCAN": -33.6, "PBEsol": -33.2, "RPBE": -30.6, "spread": 3.0}, "300 °C": {"r²SCAN": -23.7, "PBEsol": -23.4, "RPBE": -21.7, "spread": 2.0}, "400 °C": {"r²SCAN": -20.9, "PBEsol": -20.6, "RPBE": -19.2, "spread": 1.7}}}, "Zr": {"set mainly, in r²SCAN at 300 °C, by the": "Zr antisite with a vacancy", "activation energy, eV": {"r²SCAN": 2.11, "PBEsol": 2.07, "RPBE": 1.88, "spread": "0.22 eV, or 11% of their mean size"}, "r²SCAN prefactor, cm²/s": 2e-06, "r²SCAN activation volume, in atoms' volumes": 0.5, "log10 of D, in cm²/s": {"100 °C": {"r²SCAN": -34.2, "PBEsol": -33.8, "RPBE": -31.2, "spread": 3.0}, "300 °C": {"r²SCAN": -24.3, "PBEsol": -24.0, "RPBE": -22.3, "spread": 2.0}, "400 °C": {"r²SCAN": -21.5, "PBEsol": -21.3, "RPBE": -19.9, "spread": 1.6}}}, "whole formula units": {"set mainly, in r²SCAN at 300 °C, by the": "Al vacancy", "activation energy, eV": {"r²SCAN": 2.6, "PBEsol": 2.55, "RPBE": 2.33, "spread": "0.27 eV, or 11% of their mean size"}, "r²SCAN prefactor, cm²/s": 0.0007, "r²SCAN activation volume, in atoms' volumes": 0.6, "log10 of D, in cm²/s": {"100 °C": {"r²SCAN": -38.3, "PBEsol": -37.6, "RPBE": -34.7, "spread": 3.6}, "300 °C": {"r²SCAN": -26.0, "PBEsol": -25.6, "RPBE": -23.7, "spread": 2.3}, "400 °C": {"r²SCAN": -22.6, "PBEsol": -22.3, "RPBE": -20.7, "spread": 1.9}}}}}}, "for reference, copper, calculated alike": {"set mainly, in r²SCAN at 300 °C, by the": "Cu vacancy", "activation energy, eV": {"r²SCAN": 1.96, "PBEsol": 2.07, "RPBE": 1.68, "spread": "0.39 eV, or 20% of their mean size"}, "r²SCAN prefactor, cm²/s": 0.05, "r²SCAN activation volume, in atoms' volumes": 0.83, "log10 of D, in cm²/s": {"100 °C": {"r²SCAN": -27.8, "PBEsol": -29.3, "RPBE": -24.1, "spread": 5.2}, "300 °C": {"r²SCAN": -18.6, "PBEsol": -19.5, "RPBE": -16.1, "spread": 3.4}, "400 °C": {"r²SCAN": -16.0, "PBEsol": -16.8, "RPBE": -13.9, "spread": 2.9}}}, "doubts": ["Some of these results are doubtful; see the notes after them."], "notes_on_the_results": {"doubts": ["For the Al vacancy: The potential's search left paths untried or unsettled that might be lower along b.", "For the Al antisite with a vacancy: The potential's search left paths untried or unsettled that might be lower.", "For the Zr antisite with a vacancy: The potential's search left paths untried or unsettled that might be lower along b.", "For the divacancy: The potential's search left paths untried or unsettled that might be lower."]}}